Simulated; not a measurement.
{"material": "I4/mmm XeF₂(110) on P-3m1 BaMg₂P₂(0001)", "family": "junctions of semiconductors and insulators", "design": {"substrate": "BaMg2P2", "film": "XeF2", "fit": 1}, "method": "Our DFT code. r²SCAN+rVV10 with PAW at 480 eV and a dipole correction, on two stoichiometric slabs that meet at one interface, in vacuum. A metal's slab is about 12 Å thick, and another's about 18 to 22 Å, or less in the densest crystals. The learned potential PET-MAD, with D3, thins the strained film, relaxes each slab's far face, and searches the placings of a few stored endings. It moves a magnetic metal, and some other magnets, only as a whole, and those thin as a usual metal does. For up to three pairs of endings, DFT then relaxes up to 6 Å on each side of the interface, with the rest of the film rigid, and the same atoms of each slab alone. The values are those of the pair with the highest work of separation less the cost of its two cuts, which is the potential's less what the bare slabs gain in DFT. Band edges are the unstrained bulk crystals' in HSE06, plus spin–orbit shifts from r²SCAN in VASP where an element is as heavy as Cu (in a magnet, only with Se, Br, Te or I). They are lined up by the atoms' potentials in each slab's middle, and followed to the interface along any field there. Where a metal's carriers enter r²SCAN's own bands, they are read just behind the relaxed atoms. The crystals were relaxed once beforehand in VASP's r²SCAN+rVV10, and PET-MAD ranked their faces.", "check_against_measurements": {"summary": "The valence offsets were compared with published measurements on 103 pairs, whatever face was measured, and the conduction offsets on 40, many of them derived from measured gaps. They were 0.91 and 0.93 eV off (root mean square). Half of the valence offsets were within 0.38 eV, but 19 missed by over 1 eV, and the worst by 3.9 eV. Sorted afterwards, those with a face that is said to be made neutral by a partly filled plane, or with a warning of a field, did no better than predicting no change, and those with a gap of over 6 eV were about 1.2 eV off. The work and the dipole are unchecked. About a fifth of the library was added after this comparison: most of its magnets, ordered alloys and semimetals, every crystal of over 24 atoms, and those with Pr, Nd or a noble gas.", "properties": {"valence offset": {"bar": "missed, with a mean error in a change of 0.92 eV, against a bar of 0.35 and 1.76 for predicting no change", "least_change_taken_as_resolved": "0.95 eV"}, "conduction offset": {"bar": "missed, with a mean error in a change of 0.70 eV, against a bar of 0.35 and 1.42 for predicting no change", "least_change_taken_as_resolved": "0.95 eV"}}}, "known_limit": "Our DFT code often warns that a k-mesh, which is shifted off Γ, lacks the crystal's symmetry. For 107 bulk crystals with that warning, the HSE06 gaps were within 0.1 eV of VASP's. Its effect on the slabs is untested.", "no_result": "In the learned potential PET-MAD the two crystals' atoms mix at once, so the search found no abrupt interface.", "run_times": ["r²SCAN+rVV10 potentials and edges of a bulk crystal in our DFT code, 2 runs (3 to 5 atoms): 4 to 5 s each on 16 vCPUs (AMD EPYC).", "HSE06 band edges of a bulk crystal in our DFT code, 2 runs (3 to 5 atoms): 7 to 8 s each on 16 vCPUs (AMD EPYC)."]}